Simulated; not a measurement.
{"material": "R-3m SnSb₂Te₄(0001) on R-3c Cr₂O₃(0001)", "family": "junctions of semiconductors and insulators", "design": {"substrate": "Cr2O3", "film": "SnSb2Te4", "fit": 1}, "method": "One abrupt interface between two stoichiometric slabs in vacuum, at 0 K, with the film strained to the substrate. Indices are on the axes of each space group's standard setting. Each crystal was relaxed beforehand in r²SCAN+rVV10 in VASP. The learned potential PET-MAD ranked its faces and endings, and with D3 chose the arrangement, and but for magnetic metals and some other magnets set the film's thinning and inner displacements and each slab's far face, which DFT holds as they are. r²SCAN+rVV10 in our DFT code (PAW, 480 eV, dipole correction) relaxed up to 6 Å on each side of the interface, and the same atoms of each slab alone, for up to three pairs of endings. The values are those of the pair with the highest work of separation less the cost of its two cuts, which is the potential's less what the bare slabs gain in DFT. Band edges are those of the unstrained bulk crystals in HSE06, plus any spin–orbit shift from r²SCAN in VASP, lined up by the atoms' potentials in each slab's middle, and followed to the interface along any field there.", "check_against_measurements": {"summary": "The valence offsets were compared with published measurements on 103 pairs, whatever face was measured, and the conduction offsets on 40, many of them derived from measured gaps. They were 0.91 and 0.93 eV off (root mean square). Half of the valence offsets were within 0.38 eV, but 19 missed by over 1 eV, and the worst by 3.9 eV. Sorted afterwards, those with a face that is said to be made neutral by a partly filled plane, or with a warning of a field, did no better than predicting no change, and those with a gap of over 6 eV were about 1.2 eV off. The work and the dipole are unchecked. About a fifth of the library was added after this comparison: most of its magnets, ordered alloys and semimetals, every crystal of over 24 atoms, and those with Pr, Nd or a noble gas.", "properties": {"valence offset": {"bar": "missed, with a mean error in a change of 0.92 eV, against a bar of 0.35 and 1.76 for predicting no change", "least_change_taken_as_resolved": "0.95 eV"}, "conduction offset": {"bar": "missed, with a mean error in a change of 0.70 eV, against a bar of 0.35 and 1.42 for predicting no change", "least_change_taken_as_resolved": "0.95 eV"}}}, "known_limit": "Our DFT code often warns that a k-mesh, which is shifted off Γ, lacks the crystal's symmetry. For 107 bulk crystals with that warning, the HSE06 gaps were within 0.1 eV of VASP's. Its effect on the slabs is untested.", "warnings": ["Spin–orbit coupling may close or invert SnSb₂Te₄'s gap, which these edges don't allow for, so they may be out by a few tenths of an eV.", "HSE06 can miss a magnet's gap by over 1 eV. It makes those of iron(III)'s and chromium(III)'s oxides too wide, and those of manganese(II)'s compounds too narrow.", "Nothing tests how far the two crystals would react in time, or whether this interface could be grown. Other faces, endings or oxygen contents can give very different values."], "substrate": {"formula": "Cr2O3", "space_group": "R-3c", "lattice_lengths_A": [4.943, 4.943, 13.626], "face": "(0001)", "cells_in_the_ending": 1, "outer_planes_before_relaxing": "Cr, O₃ at 0.9 Å, Cr at 1.9 Å, Cr at 2.3 Å", "on_the_relaxed_bare_face": "each element's outermost atom lies at a depth of 0.0 Å for Cr and 0.4 Å for O", "space_group_note": "The group is that without the spins. The cell was relaxed in a magnetic order of lower symmetry.", "hse06_gap_eV": 4.54, "r2scan_rvv10_gap_without_spin_orbit_coupling_eV": 2.59, "spin_orbit_coupling_included": false, "bare_ionisation_energy_eV": 6.23, "bare_electron_affinity_eV": 1.69}, "film": {"formula": "SnSb2Te4", "space_group": "R-3m", "lattice_lengths_A": [4.333, 4.333, 42.31], "face": "(0001)", "cells_in_the_ending": 1, "outer_planes_before_relaxing": "Te, Sb at 1.7 Å", "on_the_relaxed_bare_face": "each element's outermost atom lies at a depth of 0.0 Å for Te, 1.7 Å for Sb and 5.6 Å for Sn", "note": "The lattice lengths are the unstrained crystal's, and the bare levels the strained film's.", "hse06_gap_eV": 0.22, "r2scan_rvv10_gap_without_spin_orbit_coupling_eV": 0.43, "spin_orbit_coupling_included": true, "bare_ionisation_energy_eV": 4.73, "bare_electron_affinity_eV": 4.51}, "fit": "4 cells of SnSb₂Te₄(0001) on 3 of Cr₂O₃(0001), with [2-1-10] along [10-10], in 63.5 Å² and 176 atoms; the film is strained by −1.2% and −1.2% in the plane and +1.6% along its normal", "values": {"valence_offset_eV": 1.59, "conduction_offset_eV": -2.74, "work_of_separation_J_per_m2": 0.51, "shortest_distance_across_A": 2.81, "interface_dipole_eV": 0.09, "alignment": "straddling (type I), with the lower conduction edge in SnSb₂Te₄ and the higher valence edge in SnSb₂Te₄"}, "standard_errors": {}, "definitions": {"valence_offset_eV": "The film's valence edge less the substrate's.", "conduction_offset_eV": "The film's conduction edge less the substrate's.", "work_of_separation_J_per_m2": "The energy to part the interface into two relaxed slabs, with the film still strained.", "shortest_distance_across_A": "The shortest distance between an atom of the substrate and one of the film.", "interface_dipole_eV": "How far joining raises the film's levels against the substrate's, from where a common vacuum level puts them."}, "search": ["the learned potential PET-MAD, with D3's dispersion, relaxed 32 placings, and has a work of separation of 0.41 J/m² for this one", "Cr₂O₃ ends, before relaxing and in one cell of its face, in Cr, O₃ at 0.9 Å, Cr at 1.9 Å, Cr at 2.3 Å", "SnSb₂Te₄ ends, before relaxing and in one cell of its face, in Te, Sb at 1.7 Å", "the potential has no spin, and was given Ga in place of Cr"], "other_endings": [], "bonding": "shortest distance across 2.81 Å (Te–Cr, the film's atom first); contacts within 1.17 times their covalent radii and 0.7 Å of both atoms' shortest: Te–Cr 4.7 per nm² at 2.81–3.18 Å", "magnetism": ["bulk Cr₂O₃ is antiferromagnetic, with 2.8 µB on Cr, which came lowest from 10 collinear starts in VASP's r²SCAN before it was relaxed, by 23 meV for each magnetic atom; longer and non-collinear orders weren't tried, and the real crystal's may differ", "in our DFT code's spheres, which differ from VASP's, its magnetic atoms nearest the interface have 2.0 to 2.1 µB on Cr, against 2.1 µB on Cr at the bare face; inside the slab they have 2.3 to 2.4 µB on Cr", "Cr₂O₃'s cells are counted as magnetic ones, and its slab's moments needn't cancel", "with spins started as in the bulk, the joined cell has 0.0 µB, and its parts 0.0"], "moments_of_the_structures_atoms_bohr_magnetons": [2.08, -0.05, -0.05, -0.05, -2.23, 2.36, 0.0, 0.0, 0.0, -2.3, 2.3, 0.0, 0.0, 0.0, -2.33, 2.36, 0.0, 0.0, 0.0, -2.34, 2.34, 0.0, 0.0, 0.0, -2.34, 2.34, 0.0, 0.0, 0.0, -2.32, 2.34, 0.0, 0.0, 0.0, -2.37, 2.26, 0.01, 0.01, 0.01, -2.08, 2.08, -0.05, -0.05, -0.05, -2.23, 2.36, 0.0, 0.0, 0.0, -2.3, 2.3, 0.0, 0.0, 0.0, -2.33, 2.36, 0.0, 0.0, 0.0, -2.34, 2.34, 0.0, 0.0, 0.0, -2.34, 2.34, 0.0, 0.0, 0.0, -2.33, 2.35, 0.0, 0.0, 0.01, -2.35, 2.26, 0.01, 0.01, 0.0, -2.01, 2.08, -0.05, -0.05, -0.05, -2.23, 2.36, 0.0, 0.0, 0.0, -2.3, 2.3, 0.0, 0.0, 0.0, -2.33, 2.36, 0.0, 0.0, 0.0, -2.34, 2.34, 0.0, 0.0, 0.0, -2.34, 2.34, 0.0, 0.0, 0.0, -2.32, 2.34, 0.01, 0.01, 0.0, -2.37, 2.23, 0.01, 0.02, 0.02, -2.01, -0.0, -0.0, -0.0, -0.0, -0.0, -0.0, 0.0, -0.01, -0.01, -0.01, -0.01, -0.02, -0.05, 0.02, -0.0, -0.0, -0.0, -0.0, -0.0, -0.0, 0.0, -0.01, -0.0, -0.0, -0.02, -0.01, -0.04, 0.03, -0.0, -0.0, -0.0, -0.0, -0.0, -0.0, 0.0, -0.01, -0.01, -0.0, -0.01, -0.01, -0.07, 0.03, -0.0, -0.0, -0.0, -0.0, -0.0, -0.0, 0.0, -0.01, -0.01, -0.0, -0.02, -0.02, -0.05, 0.02], "structure": {"cell_A": [[0.0, 8.562, 0.0], [-7.415, -4.281, 0.0], [0.0, 0.0, 57.6]], "symbols": "Cr O O O Cr Cr O O O Cr Cr O O O Cr Cr O O O Cr Cr O O O Cr Cr O O O Cr Cr O O O Cr Cr O O O Cr Cr O O O Cr Cr O O O Cr Cr O O O Cr Cr O O O Cr Cr O O O Cr Cr O O O Cr Cr O O O Cr Cr O O O Cr Cr O O O Cr Cr O O O Cr Cr O O O Cr Cr O O O Cr Cr O O O Cr Cr O O O Cr Cr O O O Cr Cr O O O Cr Te Sb Te Sn Te Sb Te Te Sb Te Sn Te Sb Te Te Sb Te Sn Te Sb Te Te Sb Te Sn Te Sb Te Te Sb Te Sn Te Sb Te Te Sb Te Sn Te Sb Te Te Sb Te Sn Te Sb Te Te Sb Te Sn Te Sb Te", "substrate_atoms": 120, "positions_from_the_learned_potential_A": [[-4.94, 2.85, 6.52], [-3.18, 2.92, 6.68], [-0.83, 1.3, 6.68], [-5.88, 4.35, 6.68], [-2.47, 1.43, 7.58], [-2.47, 4.28, 7.93], [-1.71, 2.75, 8.93], [-1.7, 0.11, 8.93], [-4.0, 1.42, 8.93], [-4.94, 2.85, 9.78], [-2.47, 1.43, 10.36], [-5.7, 1.54, 11.2], [-5.7, 4.17, 11.2], [-3.42, 2.85, 11.2], [-2.47, 4.28, 12.15], [-4.94, 2.85, 12.53], [-4.18, 1.32, 13.47], [-1.71, 2.96, 13.47], [-3.99, 4.28, 13.47], [-2.47, 1.43, 14.42], [-2.47, 4.28, 14.8], [-3.23, 0.11, 15.74], [-3.23, 2.74, 15.74], [-0.95, 1.43, 15.74], [-4.94, 2.85, 16.69], [-2.47, 1.43, 17.07], [-4.18, 4.17, 18.02], [-4.18, 1.54, 18.02], [-6.46, 2.85, 18.02], [-2.47, 4.29, 18.85], [-4.94, 2.85, 19.42], [-3.24, 2.95, 20.31], [-0.78, 1.31, 20.26], [-5.88, 4.28, 20.28], [-2.46, 1.42, 21.29], [-2.46, 4.3, 21.64], [-1.75, 2.8, 22.55], [-1.64, 0.14, 22.53], [-4.01, 1.34, 22.58], [-4.94, 2.85, 22.62], [-0.0, 2.85, 6.52], [-5.66, -1.37, 6.68], [-3.3, 5.58, 6.68], [-0.94, 4.35, 6.68], [-4.94, -2.85, 7.58], [-4.94, 0.0, 7.93], [-4.18, -1.53, 8.93], [-4.17, 4.39, 8.93], [-6.47, -2.86, 8.93], [-0.0, 2.85, 9.78], [-4.94, -2.85, 10.36], [-0.76, 1.54, 11.2], [-0.76, 4.17, 11.2], [-5.89, -1.43, 11.2], [-4.94, -0.0, 12.15], [-0.0, 2.85, 12.53], [-6.65, -2.96, 13.47], [-4.18, -1.32, 13.47], [-6.46, -0.0, 13.47], [-4.94, 5.71, 14.42], [-4.94, -0.0, 14.8], [-5.7, 4.39, 15.74], [-5.7, -1.54, 15.74], [-3.42, 5.71, 15.74], [-0.0, 2.85, 16.69], [-4.94, 5.71, 17.07], [-6.65, -0.11, 18.02], [-6.65, -2.74, 18.02], [-1.52, 2.85, 18.02], [-4.94, -0.01, 18.85], [-0.0, 2.86, 19.44], [-5.7, -1.31, 20.26], [-3.23, 5.6, 20.28], [-0.95, 4.29, 20.29], [-4.94, -2.85, 21.25], [-4.95, -0.01, 21.63], [-4.24, -1.5, 22.53], [-4.12, 4.41, 22.54], [-6.48, -2.92, 22.46], [-7.41, -1.44, 22.86], [-2.47, -1.43, 6.52], [-0.71, 7.2, 6.68], [-5.77, 1.3, 6.68], [-3.41, 0.07, 6.68], [-0.0, 5.71, 7.58], [-0.0, 0.0, 7.93], [-6.66, 2.75, 8.93], [-6.65, 0.11, 8.93], [-1.53, 5.7, 8.93], [-2.47, -1.43, 9.78], [-0.0, 5.71, 10.36], [-3.23, 5.82, 11.2], [-3.23, -0.11, 11.2], [-0.95, 7.13, 11.2], [-0.0, 8.56, 12.15], [-2.47, 7.13, 12.53], [-1.71, 5.6, 13.47], [-6.65, 2.96, 13.47], [-1.52, -0.0, 13.47], [-0.0, 5.71, 14.42], [-0.0, 8.56, 14.8], [-0.76, 4.39, 15.74], [-0.76, 7.02, 15.74], [-5.89, 1.43, 15.74], [-2.47, 7.13, 16.69], [-0.0, 5.71, 17.07], [-1.71, -0.11, 18.02], [-1.71, 5.82, 18.02], [-3.99, -1.43, 18.02], [-7.41, -4.28, 18.84], [-2.47, -1.42, 19.44], [-0.75, 7.23, 20.28], [-5.71, 1.33, 20.32], [-3.42, 0.01, 20.28], [-0.01, 5.71, 21.3], [-0.01, -0.0, 21.6], [-6.71, 2.8, 22.55], [-6.6, 0.12, 22.55], [-1.55, 5.66, 22.59], [-2.49, -1.4, 22.86], [-5.49, -0.55, 51.08], [-6.73, -2.69, 49.39], [-0.55, 3.73, 47.39], [-5.49, -0.56, 45.49], [-6.73, -2.7, 43.58], [-0.55, 3.72, 41.58], [-5.49, -0.56, 39.89], [-6.73, -2.69, 36.75], [-0.55, 3.73, 35.07], [-5.49, -0.55, 33.07], [-6.73, -2.7, 31.17], [-0.53, 3.7, 29.26], [-5.58, -0.56, 27.21], [-6.71, 1.58, 25.57], [-1.79, 5.87, 51.08], [-3.02, 3.73, 49.39], [-4.26, 5.87, 47.39], [-1.79, 5.87, 45.49], [-3.02, 3.72, 43.58], [-4.26, 5.86, 41.58], [-1.78, 5.86, 39.89], [-3.02, 3.73, 36.75], [-4.26, 5.87, 35.07], [-1.79, 5.87, 33.07], [-3.02, 3.73, 31.17], [-4.24, 5.87, 29.3], [-1.79, 5.88, 27.29], [-2.99, -0.6, 25.63], [-5.49, 3.73, 51.08], [-6.73, 1.59, 49.39], [-0.55, 8.01, 47.39], [-5.49, 3.73, 45.49], [-6.73, 1.58, 43.58], [-0.55, 8.01, 41.58], [-5.49, 3.72, 39.89], [-6.73, 1.59, 36.75], [-0.55, 8.01, 35.07], [-5.49, 3.73, 33.07], [-6.73, 1.58, 31.17], [-0.57, 7.99, 29.3], [-5.42, 3.6, 27.29], [-6.8, -2.55, 25.48], [-1.79, 1.59, 51.08], [-3.02, -0.55, 49.39], [-4.26, 1.58, 47.39], [-1.79, 1.58, 45.49], [-3.02, -0.56, 43.58], [-4.26, 1.58, 41.58], [-1.78, 1.58, 39.89], [-3.02, -0.55, 36.75], [-4.26, 1.59, 35.07], [-1.79, 1.59, 33.07], [-3.02, -0.56, 31.17], [-4.29, 1.64, 29.22], [-1.72, 1.65, 27.21], [-3.03, 3.7, 25.58]], "relaxed_positions_A": [[-4.94, 2.85, 6.52], [-3.18, 2.92, 6.68], [-0.83, 1.3, 6.68], [-5.88, 4.35, 6.68], [-2.47, 1.43, 7.58], [-2.47, 4.28, 7.93], [-1.71, 2.75, 8.93], [-1.7, 0.11, 8.93], [-4.0, 1.42, 8.93], [-4.94, 2.85, 9.78], [-2.47, 1.43, 10.36], [-5.7, 1.54, 11.2], [-5.7, 4.17, 11.2], [-3.42, 2.85, 11.2], [-2.47, 4.28, 12.15], [-4.94, 2.85, 12.53], [-4.18, 1.32, 13.47], [-1.71, 2.96, 13.47], [-3.99, 4.28, 13.47], [-2.47, 1.43, 14.42], [-2.47, 4.28, 14.8], [-3.23, 0.11, 15.74], [-3.23, 2.74, 15.74], [-0.95, 1.43, 15.74], [-4.94, 2.85, 16.69], [-2.47, 1.43, 17.07], [-4.18, 4.17, 18.02], [-4.18, 1.54, 18.02], [-6.46, 2.85, 18.02], [-2.47, 4.28, 18.96], [-4.94, 2.85, 19.33], [-3.22, 2.94, 20.28], [-0.79, 1.32, 20.27], [-5.87, 4.3, 20.26], [-2.47, 1.43, 21.33], [-2.47, 4.28, 21.54], [-1.7, 2.81, 22.53], [-1.64, 0.07, 22.52], [-4.04, 1.39, 22.55], [-4.93, 2.85, 23.11], [-0.0, 2.85, 6.52], [-5.66, -1.37, 6.68], [-3.3, 5.58, 6.68], [-0.94, 4.35, 6.68], [-4.94, -2.85, 7.58], [-4.94, 0.0, 7.93], [-4.18, -1.53, 8.93], [-4.17, 4.39, 8.93], [-6.47, -2.86, 8.93], [-0.0, 2.85, 9.78], [-4.94, -2.85, 10.36], [-0.76, 1.54, 11.2], [-0.76, 4.17, 11.2], [-5.89, -1.43, 11.2], [-4.94, 0.0, 12.15], [0.0, 2.85, 12.53], [-6.65, -2.96, 13.47], [-4.18, -1.32, 13.47], [-6.46, 0.0, 13.47], [-4.94, 5.71, 14.42], [-4.94, 0.0, 14.8], [-5.7, 4.39, 15.74], [-5.7, -1.54, 15.74], [-3.42, 5.71, 15.74], [0.0, 2.85, 16.69], [-4.94, 5.71, 17.07], [-6.65, -0.11, 18.02], [-6.65, -2.74, 18.02], [-1.52, 2.85, 18.02], [-4.94, 0.0, 18.96], [-0.0, 2.85, 19.33], [-5.69, -1.34, 20.27], [-3.25, 5.6, 20.27], [-0.93, 4.3, 20.28], [-4.94, -2.86, 21.3], [-4.94, 0.0, 21.54], [-4.19, -1.49, 22.52], [-4.14, 4.35, 22.51], [-6.51, -2.88, 22.47], [-7.4, -1.45, 23.06], [-2.47, -1.43, 6.52], [-0.71, 7.2, 6.68], [-5.77, 1.3, 6.68], [-3.41, 0.07, 6.68], [-0.0, 5.71, 7.58], [-0.0, 0.0, 7.93], [-6.66, 2.75, 8.93], [-6.65, 0.11, 8.93], [-1.53, 5.7, 8.93], [-2.47, -1.43, 9.78], [-0.0, 5.71, 10.36], [-3.23, 5.82, 11.2], [-3.23, -0.11, 11.2], [-0.95, 7.13, 11.2], [0.0, 8.56, 12.15], [-2.47, 7.13, 12.53], [-1.71, 5.6, 13.47], [-6.65, 2.96, 13.47], [-1.52, 0.0, 13.47], [0.0, 5.71, 14.42], [0.0, 8.56, 14.8], [-0.76, 4.39, 15.74], [-0.76, 7.02, 15.74], [-5.89, 1.43, 15.74], [-2.47, 7.13, 16.69], [0.0, 5.71, 17.07], [-1.71, -0.11, 18.02], [-1.71, 5.82, 18.02], [-3.99, -1.43, 18.02], [-7.42, -4.28, 18.95], [-2.47, -1.43, 19.33], [-0.75, 7.21, 20.27], [-5.72, 1.32, 20.28], [-3.4, 0.02, 20.28], [0.01, 5.71, 21.32], [0.01, -0.01, 21.52], [-6.62, 2.81, 22.51], [-6.61, 0.07, 22.54], [-1.57, 5.68, 22.53], [-2.48, -1.42, 23.04], [-5.51, -0.54, 51.13], [-6.75, -2.68, 49.44], [-0.57, 3.74, 47.44], [-5.51, -0.54, 45.54], [-6.74, -2.68, 43.63], [-0.57, 3.74, 41.63], [-5.51, -0.54, 39.94], [-6.74, -2.68, 36.8], [-0.56, 3.74, 35.12], [-5.51, -0.54, 33.12], [-6.74, -2.68, 31.22], [-0.57, 3.73, 29.31], [-5.56, -0.5, 27.32], [-6.72, 1.6, 25.59], [-1.8, 5.88, 51.13], [-3.04, 3.75, 49.44], [-4.28, 5.88, 47.44], [-1.8, 5.88, 45.54], [-3.04, 3.74, 43.63], [-4.27, 5.88, 41.63], [-1.8, 5.88, 39.94], [-3.04, 3.74, 36.8], [-4.27, 5.88, 35.12], [-1.8, 5.88, 33.12], [-3.04, 3.74, 31.22], [-4.27, 5.87, 29.31], [-1.79, 5.95, 27.34], [-3.04, -0.55, 25.65], [-5.51, 3.74, 51.13], [-6.75, 1.6, 49.44], [-0.57, 8.02, 47.44], [-5.51, 3.74, 45.54], [-6.74, 1.6, 43.63], [-0.57, 8.02, 41.63], [-5.51, 3.74, 39.94], [-6.74, 1.6, 36.8], [-0.56, 8.02, 35.12], [-5.51, 3.74, 33.12], [-6.74, 1.6, 31.22], [-0.59, 8.0, 29.3], [-5.46, 3.69, 27.33], [-6.78, -2.65, 25.61], [-1.8, 1.6, 51.13], [-3.04, -0.54, 49.44], [-4.28, 1.6, 47.44], [-1.8, 1.6, 45.54], [-3.04, -0.54, 43.63], [-4.27, 1.6, 41.63], [-1.8, 1.6, 39.94], [-3.04, -0.54, 36.8], [-4.27, 1.6, 35.12], [-1.8, 1.6, 33.12], [-3.04, -0.54, 31.22], [-4.29, 1.6, 29.31], [-1.78, 1.68, 27.3], [-3.1, 3.69, 25.57]], "largest_force_eV_per_A": 0.044}, "run_times": ["structure search with the learned potential PET-MAD and D3 (176 atoms): 459 s on 16 vCPUs (AMD EPYC).", "r²SCAN+rVV10 potentials and edges of a bulk crystal in our DFT code, 2 runs (7 to 10 atoms): 6 to 21 s each on 16 vCPUs (AMD EPYC).", "HSE06 band edges of a bulk crystal in our DFT code, 2 runs (7 to 10 atoms): 11 to 43 s each on 16 vCPUs (AMD EPYC, Intel Xeon).", "r²SCAN+rVV10 relaxation of a slab in our DFT code, 3 runs (56 to 176 atoms): 50 to 1,934 s each on 16 vCPUs (AMD EPYC, Intel Xeon).", "r²SCAN+rVV10 single point of a slab in our DFT code (176 atoms): 598 s on 60 vCPUs (Intel Xeon).", "r²SCAN+rVV10 single point of a slab in our DFT code, 2 runs (56 to 120 atoms): 65 to 227 s each on 16 vCPUs (AMD EPYC)."]}